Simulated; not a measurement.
{"series": "Single impacts of Ar at 25 eV on hydroxylated monoclinic HfO₂(-111), with 2.3 terminal OH and 2.3 bridging OH per nm², after 4.6 exchanges per nm² of OH for Cl, along the normal", "what_changes": "the aim", "about": "These values are gathered from the members' own records, and the series may have further members that aren't given here. A pair of members is compared in the methods that have both. The methods disagree on it if two put it in opposite orders, each by more than any stated margin, and it's otherwise too close to tell if one is within that margin. Signs are counted likewise. A percentage is null where the mean size is within the margin. Agreement between methods doesn't show that they're right.", "quantities": [{"quantity": "the share of its energy that the projectile takes away, in %", "methods_and_checks": ["Each value is from one trajectory of a neutral atom into a slab at rest, by Born–Oppenheimer dynamics in VASP in the functional that is named. It hasn't been checked against measurements. The periodic cells are small, which can change what leaves and the damage. Such cells were tested against much larger ones with Ar, on a learned potential. Where either cell lost an atom off its top, both lost as many in about 70%. The counts of broken bonds differed by 28% of their mean. Bonds are judged by distance."], "members": [{"member": "a point 0.1 Å from the highest Hf atom", "note": "In r²SCAN: The Ar is reflected, and keeps 10.66 eV (42.6% of its energy). Nothing else leaves within 388 fs. No bond is left broken or new. Its own record lists a doubt.", "r²SCAN": 42.6}, {"member": "point 1 of an evenly scattered sequence", "note": "In r²SCAN: The Ar is reflected, and keeps 4.67 eV (18.7% of its energy). Knocked clear, but skimming along the surface, with its fate open: Cl. Once relaxed, the slab's remaining atoms are within 0.2 Å of their places, and no bond between them is broken or new. Its own record lists a doubt.", "r²SCAN": 18.7}]}, {"quantity": "the projectile's greatest depth beneath the host's highest atom, in Å", "methods_and_checks": ["Each value is from one trajectory of a neutral atom into a slab at rest, by Born–Oppenheimer dynamics in VASP in the functional that is named. It hasn't been checked against measurements."], "members": [{"member": "a point 0.1 Å from the highest Hf atom", "note": "Its own record lists a doubt.", "r²SCAN": -1.22}, {"member": "point 1 of an evenly scattered sequence", "note": "Its own record lists a doubt.", "r²SCAN": -1.47}]}, {"quantity": "the greatest kinetic energy of any of the slab's atoms, in eV", "methods_and_checks": ["Each value is from one trajectory of a neutral atom into a slab at rest, by Born–Oppenheimer dynamics in VASP in the functional that is named. It hasn't been checked against measurements."], "members": [{"member": "a point 0.1 Å from the highest Hf atom", "note": "Its own record lists a doubt.", "r²SCAN": 9.17}, {"member": "point 1 of an evenly scattered sequence", "note": "Its own record lists a doubt.", "r²SCAN": 12.1}]}, {"quantity": "the potential energy at the step with the greatest force on the projectile, in eV", "methods_and_checks": ["Single points in VASP on structures from one r²SCAN trajectory for each member, counted from the slab at rest and the projectile far away. All the methods share those structures, and what an impact leaves is partly chance, so their agreement doesn't make a jump between members a trend. No such energy has been checked against a measurement."], "members": [{"member": "a point 0.1 Å from the highest Hf atom", "note": "Its own record lists a doubt.", "r²SCAN": 18.43, "r²SCAN+rVV10": 18.23, "PBEsol": 17.59, "RPBE": 19.31}, {"member": "point 1 of an evenly scattered sequence", "note": "Its own record lists a doubt.", "r²SCAN": 10.21, "r²SCAN+rVV10": 10.08, "PBEsol": 9.43, "RPBE": 10.3}], "agreement": {"margin": 0.2, "all methods": {"on_each_member's_sign": {"agree": 2, "disagree": 0}, "on_each_pair's_order": {"agree": 1, "disagree": 0}}, "r²SCAN+rVV10 against r²SCAN": {"on_each_member's_sign": {"agree": 2, "disagree": 0}, "on_each_pair's_order": {"agree": 1, "disagree": 0}, "mean_difference": -0.165, "mean_absolute_difference_as_percent_of_the_mean_size": 1.2, "mean_absolute_difference_in_changes_between_members_as_percent_of_their_mean_size": 0.9}, "PBEsol against r²SCAN": {"on_each_member's_sign": {"agree": 2, "disagree": 0}, "on_each_pair's_order": {"agree": 1, "disagree": 0}, "mean_difference": -0.81, "mean_absolute_difference_as_percent_of_the_mean_size": 5.7, "mean_absolute_difference_in_changes_between_members_as_percent_of_their_mean_size": 0.7}, "RPBE against r²SCAN": {"on_each_member's_sign": {"agree": 2, "disagree": 0}, "on_each_pair's_order": {"agree": 1, "disagree": 0}, "mean_difference": 0.485, "mean_absolute_difference_as_percent_of_the_mean_size": 3.4, "mean_absolute_difference_in_changes_between_members_as_percent_of_their_mean_size": 9.6}}}]}